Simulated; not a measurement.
{"property": "segregation of a dopant, solute or vacancy to a planar fault", "host": "InAs", "host_structure": "zinc-blende", "fault": "intrinsic stacking fault on (1 1 1)", "guest": "Mn on a site of In, at a charge of −1", "series": ["Guests on sites of In at the intrinsic stacking fault on (1 1 1) in zinc-blende InAs"], "definition": "A segregation energy is that of the cell with the guest at a site, less that with it at the reference, 13.7 Å from the fault's middle. A negative one means that the fault binds the guest. The cell has a uniform background of opposite charge, and no free carriers. The record is for this charge alone, which needn't be the stable one. The fault is polar: in r²SCAN an electron's potential energy steps by +0.029 eV across it, as the height rises towards the cation face. So a negative guest lies 0.029 eV higher anywhere above the fault, until free carriers screen the step. Its energies are shifted to count from the crystal on the other side, with the repeated cell's own field taken out. Every method takes r²SCAN's step, so they agree more than they otherwise would. ", "method": "r²SCAN in VASP 6.6.1, with plane waves and PAW, in a fixed periodic cell of 192 sites, in which the faults lie 28 Å apart and the guest 15.0 Å from its images. The learned potential PET-MAD, which knows no charge, relaxed 20 starts, with the guest or its neighbours pushed off each site. r²SCAN relaxed every atom, from each ideal site, shaken and without symmetry. It took the PAW files As, In and Mn_pv, and our own optimiser moved the atoms. Any Bader charges are critic2's, on VASP's grid, and any moments are within the PAW spheres. The plane waves had a cutoff of 350 eV, with Gaussian smearing of 0.01 eV, and energies are taken to zero width. The k-mesh was 2×2×1, shifted off Γ. Each final structure was run with and without spin, unless it had closed shells and a gap of over 0.4 eV, and the lower state kept. HSE06 and PBEsol repeated the main sites as single points on r²SCAN's structures, at 350 and 350 eV. The structures were scaled by 0.999 for PBEsol, which brings the pure host to that functional's own volume. HSE06 began from r²SCAN's spin, at the one k-point (¼, ¼, ¼) and with a coarser grid for the orbitals, and its energies add r²SCAN's change from those to its own mesh and grid. There is no spin–orbit coupling, and no vibration or temperature. Neighbours are listed out to 3.24 Å, or to 1.22 times the nearest one's distance if that is more. The clean fault's and the perfect crystal's values are from smaller cells, with their own meshes and cutoffs. VASP's warning BRMIX is harmless where it comes from starting a charged cell with neutral atoms' densities.", "known_errors": "No segregation energy has been checked against a measurement. Wider or longer cells moved ten guests' energies by 0.003 eV (3%) on average, and at most by 0.019. A search with about three times the starts, and harder shakes, changed one of 32 cases drawn at random by over 0.01 eV: an interstitial H, by 0.08. None of those guests had a lone pair. Any checks and tests that are quoted were made in another program, our DFT code, on like cells. On 33 cases in semiconductors, the two programs' segregation energies differed on average by 0.005 eV (2%) in r²SCAN and 0.004 (2%) in HSE06, and at most by 0.04 of 1.5 eV.", "segregation_energy_on_the_site_nearest_the_fault's_middle_eV": {"r2SCAN": 0.019, "HSE06": 0.01, "PBEsol": 0.02}, "agreement": "A method is within 0.01 of zero, so the sign is unsure. They span 0.01, or 61% of their mean size.", "lowest_site_near_the_fault": {"height_ang": -3.11, "segregation_energy_eV": {"r2SCAN": -0.001, "HSE06": -0.004, "PBEsol": 0.001}}, "sites": [{"height_ang": 0.44, "segregation_energy_eV": {"r2SCAN": 0.019, "HSE06": 0.01, "PBEsol": 0.02}, "r2SCAN": {"without_the_guest": {"stacking": "hexagonal", "neighbours_ang": "3 As at 2.656, 1 As at 2.662"}, "neighbours_ang": "4 As at 2.547", "move_off_the_site_ang": 0.01, "bader_charge_e": 1.0, "moment_muB": 4.28, "gap_on_a_mesh_that_misses_the_band_edges_eV": 1.01}}, {"height_ang": -3.11, "segregation_energy_eV": {"r2SCAN": -0.001, "HSE06": -0.004, "PBEsol": 0.001}, "r2SCAN": {"without_the_guest": {"stacking": "hexagonal", "neighbours_ang": "3 As at 2.656, 1 As at 2.663"}, "neighbours_ang": "4 As at 2.545", "move_off_the_site_ang": 0.01, "bader_charge_e": 0.9, "moment_muB": 4.28, "gap_on_a_mesh_that_misses_the_band_edges_eV": 1.03}}, {"height_ang": 3.99, "segregation_energy_eV": {"r2SCAN": 0.032}, "r2SCAN": {"without_the_guest": {"stacking": "cubic", "neighbours_ang": "4 As at 2.654"}, "neighbours_ang": "4 As at 2.543", "move_off_the_site_ang": 0.0, "bader_charge_e": 0.9, "moment_muB": 4.28, "gap_on_a_mesh_that_misses_the_band_edges_eV": 1.02}}, {"height_ang": 11.07, "segregation_energy_eV": {"r2SCAN": 0.028}, "r2SCAN": {"without_the_guest": {"stacking": "cubic", "neighbours_ang": "4 As at 2.654"}, "neighbours_ang": "4 As at 2.541", "move_off_the_site_ang": 0.0, "bader_charge_e": 0.9, "moment_muB": 4.28, "gap_on_a_mesh_that_misses_the_band_edges_eV": 1.06}}, {"height_ang": -13.73, "role": "the reference", "stands_at_eV": 0.0, "r2SCAN": {"without_the_guest": {"stacking": "cubic", "neighbours_ang": "4 As at 2.654"}, "neighbours_ang": "3 As at 2.539, 1 As at 2.547", "move_off_the_site_ang": 0.02, "bader_charge_e": 0.9, "moment_muB": 4.28, "gap_on_a_mesh_that_misses_the_band_edges_eV": 1.09}}], "clean_fault_r2SCAN": {"energy_mJ_per_m2": 27.8, "expansion_along_the_normal_ang": 0.015, "volume_for_each_site_ang3": 28.82}, "perfect_crystal_r2SCAN": {"space_group": "F-43m (216)", "unstrained_cell_to_which_the_indices_refer": {"a_ang": 6.131, "b_ang": 6.131, "c_ang": 6.131, "alpha": 90.0, "beta": 90.0, "gamma": 90.0}, "bulk_modulus_at_fixed_shape_and_sites_GPa": 59, "unstrained_gap_on_its_own_denser_mesh_eV": 0.04}, "structures_r2SCAN": {"about": "The atoms are those nearest the guest, in Å from it, with z along the fault's normal.", "cell_ang": [[13.006, -7.509, 0.0], [0.0, 15.018, 0.0], [0.0, 0.0, 28.333]], "at_a_height_of_0.44_ang": ["Mn 0.000 0.000 0.000", "As -2.072 -1.204 -0.857", "As 0.007 2.397 -0.856", "As 0.006 -0.002 2.549", "As 2.081 -1.201 -0.853", "In -4.288 -0.034 -0.029", "In -2.115 3.730 -0.028", "In -2.116 -1.228 3.523", "In 0.008 2.450 3.521", "In 2.131 -1.227 3.521", "In -2.166 -3.707 -0.028", "In 2.128 3.730 -0.028", "In 0.008 2.496 -3.497", "In -2.158 -1.254 -3.498", "In 4.299 -0.034 -0.029", "In 2.179 -3.706 -0.029", "In 2.173 -1.253 -3.494", "As 0.008 -0.004 -4.425"], "at_the_reference": ["Mn 0.000 0.000 0.000", "As 2.077 1.186 -0.850", "As -2.080 1.184 -0.848", "As -0.004 -0.014 2.540", "As -0.003 -2.402 -0.845", "In -0.004 2.437 3.513", "In 2.171 3.690 -0.027", "In -2.176 3.689 -0.027", "In 2.119 -1.241 3.511", "In 2.168 1.238 -3.484", "In -2.174 1.237 -3.483", "In -2.127 -1.241 3.511", "In 4.292 0.015 -0.027", "In -0.004 -2.520 -3.480", "In -4.296 0.014 -0.027", "In 2.115 -3.746 -0.027", "In -2.121 -3.745 -0.028"]}, "run_times": ["r²SCAN relaxation of the perfect crystal, in VASP (2 atoms): 139 s on 16 vCPUs (AMD EPYC).", "r²SCAN relaxation of a fault, with single points of it and of the perfect crystal, in VASP, 2 runs (16 to 28 atoms): 176 to 426 s each on 32 vCPUs (AMD EPYC).", "a search of a guest's sites and forms on the learned potential PET-MAD (192 atoms): 144 s on 16 vCPUs (AMD EPYC).", "r²SCAN runs of the wide cell without a guest, in VASP, 2 runs (192 atoms): 821 to 2,440 s each on 32 vCPUs (AMD EPYC).", "r²SCAN relaxation and single point of a guest at one site, in VASP, 5 runs (192 atoms): 7,558 to 24,710 s each on 32 vCPUs (AMD EPYC, Intel Xeon).", "HSE06 single points on r²SCAN's structures, in VASP, 3 runs (192 atoms): 6,009 to 6,558 s each on 32 vCPUs (AMD EPYC).", "PBEsol search for the perfect crystal's volume, in VASP (2 atoms): 15 s on 16 vCPUs (AMD EPYC).", "PBEsol single points on r²SCAN's structures, in VASP, 3 runs (192 atoms): 1,282 to 2,596 s each on 32 vCPUs (AMD EPYC, Intel Xeon)."]}